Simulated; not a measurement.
{"formula": "NaLiHgO2", "space_group": "P3m1", "property": "band gap", "method": {"name": "HSE06, without phonons or spin–orbit coupling, but for the values that name the coupling", "program": "dft", "known_error": "In our tests on 150 semiconductors to which it gave 1 to 4 eV, HSE06 missed the measured gap by 0.3 eV on average, and was up to about 1 eV too narrow in ionic ones."}, "notes": ["The change that spin–orbit coupling makes to the gap is from HSE06 made self-consistent with it."], "caution": "The crystal's structure or ground state is in some doubt; see the notes after the results.", "values": {"band_gap_eV": 1.43, "gap_type": "direct", "valence_top_at": "Γ", "conduction_bottom_at": "Γ", "least_direct_gap_eV": 1.43, "band_gap_with_spin_orbit_eV": 1.42, "least_direct_gap_with_spin_orbit_eV": 1.42}, "structure": {"cell": {"a": 3.377, "c": 6.392}, "sites": [["Na", "1a", 0, 0, 0], ["Li", "1b", "1/3", "2/3", 0.2798], ["Hg", "1c", "2/3", "1/3", 0.6014], ["O", "1b", "1/3", "2/3", 0.8026], ["O", "1c", "2/3", "1/3", 0.2603]], "relaxed_in": "r²SCAN", "starting_structure": "a guess, made by putting other elements into a structure that a learned potential had relaxed, and scaling its cell"}, "ground_state": {"method": "r²SCAN", "program": "dft", "energy_above_hull_meV_per_atom": 165, "band_gap_eV": 0.54, "band_gap_with_spin_orbit_eV": 0.54, "magnetic_order": "none"}, "notes_on_the_results": {"notes": ["The remaining notes are on the crystal's structure and ground state.", "Another structure of this formula, one from our own calculations in space group P4/nmm, lies 163 meV per atom below the crystal."]}, "run_times": {"this_property": ["HSE06 single point, 2 runs (5 atoms): 3 s (75 k-points) and 10 s (288 k-points) on 16 vCPUs.", "HSE06+SOC single point (5 atoms, 75 k-points): 21 s on 16 vCPUs (Intel Xeon).", "Together these used 9.1 vCPU-minutes."]}}